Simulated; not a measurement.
{"formula": "Fr2NbNiS4", "space_group": "Fddd", "property": "magnetic ground state among collinear orders", "method": {"name": "r²SCAN+rVV10", "program": "dft", "known_error": "On insulators without a U in our tests, it told rightly whether a magnet has a net moment or is an antiferromagnet in 124 of 135, missed measured ordered moments by 0.4 μB on average, and gave an order to 9 of 22 that really have none."}, "notes": ["The moments are spins alone, and a site's is that within a sphere whose radius is about 0.4 of its atom's shortest bond.", "The values with spin–orbit coupling rest on a further run, with no atom moved and the spins started along c. All the others leave it out.", "Nearly all the compounds of Fr from which the hull is built are copies of like elements' compounds, so a missing competing phase is likelier than usual.", "r²SCAN's large moments can open a gap in a chalcogenide or pnictide of Fe, Co or Ni that is really a metal, as FeSe is, though a real gap may also be over twice as wide."], "caution": "Some of these results are doubtful; see the notes after them.", "structure": {"origin_choice": 2, "cell": {"a": 5.595, "b": 14.07, "c": 25.195}, "sites": [["Fr", "16g", 0.125, 0.125, 0.4486], ["Ni", "8a", 0.125, 0.125, 0.125], ["Nb", "8b", 0.125, 0.125, 0.625], ["S", "32h", 0.1221, 0.286, 0.3233]], "relaxed_in": "r²SCAN+rVV10", "starting_structure": "a guess, made by putting other elements into another crystal's structure, with its cell estimated from like compounds, by learned potentials and a fit to DFT's volumes"}, "values": {"magnetic_order": "antiferromagnetic", "kind_of_order_is_decided_in_this_method": true, "net_moment_μB_per_formula_unit": 0.0, "site_moments_μB": {"Ni": [0.82, -0.82], "S": [0.03, -0.03]}, "with_spin_orbit": {"sizes_of_spin_moments_μB": {"Ni": 0.82}}, "without_it_on_the_same_k_points": {"sizes_of_spin_moments_μB": {"Ni": 0.82}}, "list_of_orders": [{"order": "the ground state's order (spins opposed in all of the Ni–Ni pairs at 5.59 Å and 1/4 at 7.35 Å)", "energy_meV_per_magnetic_atom": -1.5}, {"order": "spins opposed in all of the Ni–Ni pairs at 5.59 Å and 3/4 at 7.35 Å", "energy_meV_per_magnetic_atom": -1.4}, {"order": "spins opposed in none of the Ni–Ni pairs at 5.59 Å and half at 7.35 Å", "energy_meV_per_magnetic_atom": -0.3}, {"order": "spins opposed in none of the Ni–Ni pairs at 5.59 Å and all at 7.35 Å", "energy_meV_per_magnetic_atom": -0.1}, {"order": "parallel spins", "energy_meV_per_magnetic_atom": 0}]}, "ground_state": {"method": "r²SCAN+rVV10", "program": "dft", "energy_above_hull_meV_per_atom": 7}, "notes_on_the_results": {"notes": ["By their coarse meshes of k-points, the list's energies can be several meV off.", "Spins are opposed in all of the Ni–Ni pairs at 5.59 Å and in 1/4 at 7.35 Å. The spins form (111) layers 1.3 to 3.8 Å apart, two up and two down.", "This is the lowest state found from six collinear starts. The list's distances and energies, per Ni, are from rougher runs with fewer k-points, on the structure relaxed from parallel spins. With the full k-points, and relaxed only where that promised a gain, this state lies 1.5 meV per Ni below parallel spins. Relaxing this order promised next to no gain, so its structure is the one to which the parallel start relaxed. The list leaves out the state without moments, which lies at +348."]}}